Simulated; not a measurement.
{"property": "ideal shear strength", "host": "TiB2", "host_structure": "AlB2-type", "load": "shear on (0 0 0 1) along [1 -1 0 0]", "series": ["Ideal strengths of AlB2-type TiB2", "The ideal strength of AlB2-type crystals in shear on (0 0 0 1) along [1 -1 0 0]"], "definition": "The crystal's (0 0 0 1) planes, whose normal is z, are sheared evenly towards [1 -1 0 0], which is x, with its atoms and the other five stresses relaxed. The ideal strength is the first peak of the true stress against the engineering strain, along a path that keeps the cell's periodicity and the symmetry that the load leaves. It is an upper bound for a crystal with no defects, and real ones usually fail far below it.", "method": "r²SCAN, PBEsol and RPBE each relaxed the crystal and followed its own path, in VASP 6.6.1 (a patched build), in a cell of 3 atoms with 8,000 k-points and Methfessel–Paxton smearing of 0.2 eV. All values are from plane waves to 600 eV and the PAW datasets Ti_sv_GW and B_GW. Stresses were corrected for the basis's Pulay stress. An optimiser of ours relaxed whatever the load's symmetry leaves free, until what was left should change the stress by about 1% or 0.02 GPa, though a point, even the peak, can be some 6% high where the crystal is about to give way. The highest point was then nudged, within that symmetry, and relaxed again more tightly. A fall of under 2% or 0.12 GPa isn't counted as a peak. The peak is the highest calculated point, so its strain can be off by half a step, and its stress can be about 2% low. The runs had no spin, and at the highest stress a start from parallel moments found no lower state. r²SCAN's path was tested near its highest stress, and further back if it was unstable there. The test took the phonons by finite displacements (Phonopy), at the 8 wavevectors of a supercell of 24 atoms with 280 k-points, and long waves in every direction from the elastic constants under that stress. It misses instabilities at other wavevectors, and any that has healed by that strain. Wavevectors are in the conventional cell's reciprocal vectors. There is no spin–orbit coupling, zero-point motion or temperature.", "known_errors": "On the cases calculated so far, the main method missed its check against published measurements, most of them taken from abstracts or at second hand: a crystal's lowest limit in shear differed from the stress at an indenter's first pop-in by 38% (1.9 GPa) at the median of 22 crystals, and was the higher in 12, and the order was right in 83% of the pairs whose measurements differ by over 30%. In a sample of cases, a finer k-mesh with less smearing moved most peaks by under 1%, but several metals' by up to 7%. Where a curve pauses, the mesh can also decide whether that pause counts as the first peak, and so change the value severalfold. Single points in a second code, our DFT code, on the same structures gave most peak stresses within 2%, and all over 1 GPa within 6%. A metal's first slope is less certain than its peak. ", "peak_stress_GPa": {"r2SCAN": 46.4, "PBEsol": 48.4, "RPBE": 42.6}, "agreement": "The methods span 5.8 GPa, or 13% of their mean size.", "strain_at_the_peak_percent": {"r2SCAN": 31.5, "PBEsol": 28.0, "RPBE": 28.0}, "how_the_path_ends": {"r2SCAN, PBEsol and RPBE": "The stress passes through a smooth peak."}, "earlier_instability": "In r²SCAN no tested phonon or long wave is clearly unstable at a strain of 24.5%, where the stress is 97% of its highest.", "peak_stress_over_modulus_under_this_load_r2SCAN": 0.175, "unstrained_crystal": {"space_group": "P6/mmm (191)", "conventional_cell_to_which_the_indices_refer": {"r2SCAN": {"a_ang": 3.025, "c_ang": 3.223, "gamma": 120.0}, "PBEsol": {"a_ang": 3.018, "c_ang": 3.186, "gamma": 120.0}, "RPBE": {"a_ang": 3.048, "c_ang": 3.247, "gamma": 120.0}}, "modulus_under_this_load_from_the_elastic_constants_r2SCAN_GPa": 266, "the_same_from_a_parabola_through_the_path's_first_three_points_r2SCAN_GPa": 267, "structure_r2SCAN": {"cell_ang": [[2.619, 1.512, 0.0], [-2.619, 1.512, 0.0], [0.0, 0.0, 3.223]], "atoms_ang": ["Ti 0.000 0.000 0.000", "B -0.873 1.512 1.611", "B 0.873 1.512 1.611"]}}, "path_r2SCAN": {"columns": ["strain_percent", "stress_GPa", "energy_meV_per_atom", "volume_change_percent", "strain_along_z_percent", "the_Ti–B_bond_that_stretches_most_ang"], "rows": ["0.0 | 0.0 | 0.0 | 0.0 | 0.0 | 2.376", "1.4 | 3.72 | 1.4 | 0.0 | 0.0 | 2.393", "3.5 | 9.23 | 8.6 | 0.1 | 0.1 | 2.42", "7.0 | 18.0 | 34.0 | 0.6 | 0.6 | 2.468", "10.5 | 26.0 | 75.0 | 1.4 | 1.3 | 2.52", "14.0 | 32.7 | 129.6 | 2.4 | 2.4 | 2.575", "17.5 | 38.2 | 195.4 | 3.6 | 3.6 | 2.633", "21.0 | 42.3 | 270.0 | 5.1 | 5.0 | 2.692", "24.5 | 45.0 | 350.8 | 6.6 | 6.6 | 2.753", "28.0 | 46.3 | 435.4 | 8.3 | 8.3 | 2.812", "31.5 | 46.4 | 522.1 | 9.9 | 10.1 | 2.865", "35.0 | 45.1 | 607.4 | 11.7 | 12.1 | 2.918"]}, "tests_of_stability_r2SCAN": {"columns": ["strain_percent", "lowest_phonon", "stiffness_of_the_softest_long_wave_GPa"], "rows": ["24.5 | 1.89 THz at q = (0, 0, 0.5) | 50.6"]}, "path_PBEsol_strain_percent_and_stress_GPa": "0.0 0.0; 1.4 3.86; 3.5 9.6; 7.0 18.7; 10.5 27.1; 14.0 34.1; 17.5 39.9; 21.0 44.2; 24.5 46.9; 28.0 48.4; 31.5 48.2; 35.0 47.0", "path_RPBE_strain_percent_and_stress_GPa": "0.0 0.0; 1.4 3.45; 3.5 8.55; 7.0 16.7; 10.5 24.1; 14.0 30.3; 17.5 35.4; 21.0 39.1; 24.5 41.4; 28.0 42.6; 31.5 42.4; 35.0 41.3", "at_the_highest_stress_r2SCAN": {"space_group": "C2/m (12)", "stresses_xx_yy_zz_yz_xz_xy_GPa_tension_positive": [-0.04, -0.04, -0.02, 0.0, 46.4, 0.0], "bonds_in_the_cell_with_their_lengths_unstrained_and_here_ang": ["2 Ti–B: 2.38 to 2.87", "4 Ti–B: 2.38 to 2.72", "1 B–B: 1.75 to 1.76", "2 B–B: 1.75 to 1.74", "4 Ti–B: 2.38 to 2.33", "2 Ti–B: 2.38 to 2.19"], "structure": {"cell_ang": [[2.642, 1.497, 0.0], [-2.642, 1.497, 0.0], [1.015, 0.0, 3.55]], "atoms_ang": ["Ti 0.000 0.000 0.000", "B -0.374 1.497 1.752", "B 1.389 1.497 1.798"]}}, "run_times": ["r²SCAN relaxation of the crystal, in VASP (3 atoms): 252 s on 16 vCPUs (Intel Xeon).", "r²SCAN relaxations along the path, in VASP, 2 runs (3 atoms): 1,156 to 1,259 s each on 16 vCPUs (AMD EPYC).", "r²SCAN single point at the peak, and a trial of moments, in VASP (3 atoms): 502 s on 16 vCPUs (AMD EPYC).", "r²SCAN phonons and stiffness of the unstrained crystal, in VASP (24 atoms): 1,337 s on 32 vCPUs (AMD EPYC).", "r²SCAN phonons and stiffness of the strained crystal, in VASP (24 atoms): 3,565 s on 32 vCPUs (AMD EPYC).", "PBEsol relaxation of the crystal, in VASP (3 atoms): 46 s on 16 vCPUs (AMD EPYC).", "PBEsol relaxations along the path, in VASP (3 atoms): 1,272 s on 16 vCPUs (AMD EPYC).", "RPBE relaxation of the crystal, in VASP (3 atoms): 54 s on 16 vCPUs (AMD EPYC).", "RPBE relaxations along the path, in VASP (3 atoms): 1,305 s on 16 vCPUs (AMD EPYC)."]}